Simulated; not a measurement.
{"material": "Pm-3m NdCd(110) on Immm Na₂PtO₂(001)", "family": "metals on semiconductors and insulators", "design": {"substrate": "Na2PtO2", "film": "NdCd", "fit": 1}, "method": "One abrupt interface between two stoichiometric slabs in vacuum, at 0 K, with the film strained to the substrate. Indices are on the axes of each space group's standard setting. Each crystal was relaxed beforehand in r²SCAN+rVV10 in VASP. The learned potential PET-MAD ranked its faces and endings, and with D3 chose the arrangement, and but for magnetic metals and some other magnets set the film's thinning and inner displacements and each slab's far face, which DFT holds as they are. r²SCAN+rVV10 in our DFT code (PAW, 480 eV, dipole correction) relaxed up to 6 Å on each side of the interface, and the same atoms of each slab alone, for up to three pairs of endings. The values are those of the pair with the highest work of separation less the cost of its two cuts, which is the potential's less what the bare slabs gain in DFT. Band edges are those of the unstrained bulk crystals in HSE06, plus any spin–orbit shift from r²SCAN in VASP, lined up by the atoms' potentials in each slab's middle, and followed to the interface along any field there.", "check_against_measurements": {"summary": "The barriers were compared with published measurements on 249 pairs, whatever face was measured and with a pair's two barriers related by its measured gap, and were 0.45 eV off for electrons and 0.53 for holes (root mean square), with the largest misses on wide gaps. Their differences between two substrates under one metal beat predicting none, though for electrons only narrowly without the gaps of over 5 eV, but those between two metals on one substrate didn't: they were 0.44 eV off against 0.38, though 70% of those measured at 0.2 eV or more had the right sign. The works were compared with those of 62 pairs, mostly from liquid drops on ceramics or glass and then raised by 28% (the median by which the solid metals' calculated surface energies exceed their liquids' measured surface tensions), and were 0.76 J/m² too high on average, most of all on nitrides, SiC and diamond, and their differences were worse than predicting none (1.04 against 0.54 J/m²). The dipole is unchecked. Where two metals' barriers were calculated to differ by 0.65 eV or more, the measured difference was typically a third of that, so a ranking of metals is the calculation's, and may not hold in real contacts. The 25 electron barriers that were calculated at 0.6 eV or less, with 1.5 eV or more for holes, were 0.5 eV too low on average. About a fifth of the library was added after this comparison: most of its magnets, ordered alloys and semimetals, every crystal of over 24 atoms, and those with Pr, Nd or a noble gas. Eleven electron barriers with those metals, seven of them Cr's, were then 0.77 eV off, or 0.43 without Cr on BN, which was 2.2 eV too low. Three more were stopped unfinished.", "properties": {"electron barrier": {"bar": "missed, with an error in a change of substrate of 0.63 eV, against a bar of 0.40 and 1.31 for predicting no change", "least_change_taken_as_resolved": "0.65 eV"}, "hole barrier": {"bar": "missed, with an error in a change of substrate of 0.80 eV, against a bar of 0.40 and 1.71 for predicting no change", "least_change_taken_as_resolved": "0.8 eV"}}, "failed": {"a barrier's change between two metals on one substrate": "an error of 0.44 eV, against a bar of 0.40 and 0.38 for predicting no change", "work of separation": "an error in a change of 1.04 J/m², against a bar of 0.45 and 0.54 for predicting no change"}}, "known_limit": "Against measurements of liquid metals on crystals with a gap, this method's works of separation did worse than predicting no change. They are those of ideal, clean faces, and can be many times the measured ones, above all on diamond, SiC and nitrides. Our DFT code often warns that a k-mesh, which is shifted off Γ, lacks the crystal's symmetry. For 107 bulk crystals with that warning, the HSE06 gaps were within 0.1 eV of VASP's. Its effect on the slabs is untested.", "warnings": ["The 4f electrons of Nd are held in the core, as for a trivalent atom, by pslibrary's PAW files with an added f projector that was set by agreement with VASP.", "Nothing tests how far the two crystals would react in time, or whether this interface could be grown. Other faces, endings or oxygen contents can give very different values."], "caution": "Some of these results are doubtful; see the notes after them.", "substrate": {"formula": "Na2PtO2", "space_group": "Immm", "lattice_lengths_A": [3.136, 4.539, 9.351], "face": "(001)", "cells_in_the_ending": 1, "outer_planes_before_relaxing": "Na, O at 0.3 Å, Pt at 1.6 Å, O at 3.0 Å", "on_the_relaxed_bare_face": "each element's outermost atom lies at a depth of 0.0 Å for Na, 0.1 Å for O and 1.5 Å for Pt", "hse06_gap_eV": 3.19, "r2scan_rvv10_gap_without_spin_orbit_coupling_eV": 1.97, "spin_orbit_coupling_included": true, "bare_ionisation_energy_eV": 3.63, "bare_electron_affinity_eV": 0.44}, "film": {"formula": "NdCd", "space_group": "Pm-3m", "lattice_lengths_A": [3.823, 3.823, 3.823], "face": "(110)", "cells_in_the_ending": 1, "outer_planes_before_relaxing": "NdCd, NdCd at 2.7 Å", "on_the_relaxed_bare_face": "each element's outermost atom lies at a depth of 0.0 Å for Cd and 0.1 Å for Nd", "note": "The lattice lengths are the unstrained crystal's, and the bare levels the strained film's.", "bare_work_function_eV": 3.52}, "fit": "2 cells of NdCd(110) on 3 of Na₂PtO₂(001), with [1-10] along [110], in 42.7 Å² and 80 atoms; the film is strained by +2.8% and +0.5% in the plane and −1.4% along its normal", "values": {"electron_barrier_eV": 0.5, "hole_barrier_eV": 2.69, "work_of_separation_J_per_m2": 0.85, "shortest_distance_across_A": 2.42, "interface_dipole_eV": 2.58}, "standard_errors": {}, "definitions": {"electron_barrier_eV": "The substrate's conduction edge less the Fermi level.", "hole_barrier_eV": "The Fermi level less the substrate's valence edge.", "work_of_separation_J_per_m2": "The energy to part the interface into two relaxed slabs, with the film still strained.", "shortest_distance_across_A": "The shortest distance between an atom of the substrate and one of the film.", "interface_dipole_eV": "How far joining raises the film's levels against the substrate's, from where a common vacuum level puts them."}, "search": ["the learned potential PET-MAD, with D3's dispersion, relaxed 32 placings, and has a work of separation of 1.37 J/m² for this one", "Na₂PtO₂ ends, before relaxing and in one cell of its face, in Na, O at 0.3 Å, Pt at 1.6 Å, O at 3.0 Å", "NdCd ends, before relaxing and in one cell of its face, in NdCd, NdCd at 2.7 Å", "the potential has no spin, and was given La in place of Nd"], "other_endings": [], "bonding": "shortest distance across 2.42 Å (Nd–O, the film's atom first); contacts within 1.17 times their covalent radii and 0.7 Å of both atoms' shortest: Nd–O 9.4 per nm² at 2.42–2.82 Å, Cd–Na 7.0 per nm² at 3.12–3.24 Å", "structure": {"cell_A": [[3.136, 4.539, 0.0], [-6.272, 4.539, 0.0], [0.0, 0.0, 44.8]], "symbols": "Na O Pt O Na Na O Pt O Na Na O Pt O Na Na O Pt O Na Na O Pt O Na Na O Pt O Na Na O Pt O Na Na O Pt O Na Na O Pt O Na Na O Pt O Na Na O Pt O Na Na O Pt O Na Nd Cd Nd Cd Nd Cd Nd Cd Nd Cd Nd Cd Nd Cd Nd Cd Nd Cd Nd Cd", "substrate_atoms": 60, "positions_from_the_learned_potential_A": [[-3.14, 4.55, 7.14], [-3.13, 6.82, 7.31], [-1.56, 6.81, 8.61], [-3.13, 6.81, 9.94], [-3.14, 4.54, 10.33], [-1.56, 6.81, 11.67], [-4.7, 4.54, 12.03], [-3.14, 9.08, 13.35], [-4.7, 4.54, 14.68], [-1.57, 6.81, 15.0], [-3.14, 4.54, 16.38], [-3.14, 6.81, 16.7], [-1.57, 6.81, 18.03], [-3.14, 2.28, 19.37], [-3.11, 4.54, 19.65], [-1.56, 6.84, 21.02], [-4.7, 4.61, 21.51], [-3.12, 4.58, 22.82], [-1.57, 4.56, 24.25], [-1.43, 6.94, 24.15], [-0.0, 0.01, 7.14], [0.0, 2.28, 7.31], [-4.7, 6.81, 8.61], [0.01, 2.27, 9.94], [3.13, 4.54, 10.33], [-4.7, 6.81, 11.67], [1.57, 4.54, 12.03], [-0.0, 4.54, 13.35], [1.57, 4.54, 14.68], [-4.7, 6.81, 15.0], [-3.14, 9.08, 16.38], [0.0, 2.27, 16.7], [-4.7, 6.81, 18.03], [-3.13, 6.82, 19.36], [-0.0, 0.01, 19.64], [-4.7, 6.81, 20.89], [1.55, 4.47, 21.51], [-3.14, 9.06, 22.83], [-4.67, 4.65, 24.16], [1.52, 2.25, 23.55], [-0.0, 4.55, 7.14], [-3.13, 2.28, 7.31], [-1.56, 2.27, 8.61], [-3.13, 2.27, 9.94], [-0.0, 4.54, 10.33], [-1.56, 2.27, 11.67], [-1.57, 4.54, 12.03], [-3.14, 4.54, 13.35], [-1.57, 4.54, 14.68], [-1.57, 2.27, 15.0], [-0.0, 4.54, 16.38], [-0.0, 6.81, 16.7], [-1.57, 2.27, 18.03], [-0.01, 2.28, 19.36], [-0.02, 4.55, 19.65], [-1.57, 2.26, 21.03], [-1.57, 4.56, 21.48], [-0.03, 4.51, 22.82], [1.53, 4.4, 24.16], [-1.68, 2.14, 24.17], [-3.18, 5.84, 37.66], [-0.05, 0.17, 37.46], [-4.75, 3.57, 34.77], [1.52, 2.44, 35.0], [-3.19, 5.84, 32.08], [-0.05, 0.17, 32.08], [-4.82, 3.55, 29.38], [1.55, 2.44, 28.95], [-3.35, 5.23, 26.07], [-0.12, 0.57, 26.93], [-0.05, 3.57, 37.66], [-3.18, 2.44, 37.46], [-1.61, 1.3, 34.77], [-1.61, 4.71, 35.0], [-0.05, 3.57, 32.08], [-3.19, 2.44, 32.08], [-1.57, 1.34, 29.55], [-1.62, 4.71, 29.01], [0.18, 3.92, 26.09], [-3.09, 2.31, 27.03]], "relaxed_positions_A": [[-3.14, 4.55, 7.14], [-3.13, 6.82, 7.31], [-1.56, 6.81, 8.61], [-3.13, 6.81, 9.94], [-3.14, 4.54, 10.33], [-1.56, 6.81, 11.67], [-4.7, 4.54, 12.03], [-3.14, 9.08, 13.35], [-4.7, 4.54, 14.68], [-1.57, 6.81, 15.0], [-3.14, 4.54, 16.38], [-3.14, 6.81, 16.7], [-1.57, 6.81, 18.03], [-3.14, 2.27, 19.35], [-3.11, 4.54, 19.7], [-1.56, 6.82, 21.08], [-4.68, 4.57, 21.46], [-3.1, 4.59, 22.77], [-1.55, 4.6, 24.17], [-1.47, 6.97, 24.29], [-0.0, 0.01, 7.14], [0.0, 2.28, 7.31], [-4.7, 6.81, 8.61], [0.01, 2.27, 9.94], [3.13, 4.54, 10.33], [-4.7, 6.81, 11.67], [1.57, 4.54, 12.03], [0.0, 4.54, 13.35], [1.57, 4.54, 14.68], [-4.7, 6.81, 15.0], [-3.14, 9.08, 16.38], [0.0, 2.27, 16.7], [-4.7, 6.81, 18.03], [-3.13, 6.81, 19.35], [0.02, -0.0, 19.71], [-4.69, 6.8, 20.97], [1.6, 4.49, 21.47], [-3.1, 9.09, 22.81], [-4.62, 4.65, 24.12], [1.52, 2.3, 23.76], [-0.0, 4.55, 7.14], [-3.13, 2.28, 7.31], [-1.56, 2.27, 8.61], [-3.13, 2.27, 9.94], [-0.0, 4.54, 10.33], [-1.56, 2.27, 11.67], [-1.57, 4.54, 12.03], [-3.14, 4.54, 13.35], [-1.57, 4.54, 14.68], [-1.57, 2.27, 15.0], [0.0, 4.54, 16.38], [0.0, 6.81, 16.7], [-1.57, 2.27, 18.03], [-0.0, 2.27, 19.35], [0.01, 4.54, 19.7], [-1.56, 2.26, 21.07], [-1.55, 4.55, 21.41], [0.0, 4.54, 22.77], [1.54, 4.49, 24.12], [-1.65, 2.21, 24.16], [-3.31, 5.72, 37.51], [-0.17, 0.04, 37.3], [-4.88, 3.44, 34.62], [1.4, 2.32, 34.85], [-3.32, 5.71, 31.93], [-0.18, 0.04, 31.93], [-4.98, 3.43, 29.16], [1.34, 2.3, 29.05], [-3.44, 5.25, 26.15], [-0.21, 0.93, 26.77], [-0.18, 3.45, 37.51], [-3.31, 2.31, 37.3], [-1.74, 1.17, 34.62], [-1.74, 4.59, 34.85], [-0.18, 3.44, 31.93], [-3.32, 2.31, 31.93], [-1.76, 1.11, 29.47], [-1.74, 4.49, 29.0], [0.11, 4.06, 26.06], [-3.0, 2.39, 26.97]], "largest_force_eV_per_A": 0.035}, "notes_on_the_results": {"warnings": ["The slab of Na₂PtO₂ carries a field, by which its levels are put 0.13 eV lower at the interface than in its middle. The values are less sure for that."]}, "run_times": ["structure search with the learned potential PET-MAD and D3 (80 atoms): 143 s on 16 vCPUs (AMD EPYC).", "r²SCAN+rVV10 potentials and edges of a bulk crystal in our DFT code (5 atoms): 5 s on 16 vCPUs (AMD EPYC).", "HSE06 band edges of a bulk crystal in our DFT code (5 atoms): 7 s on 16 vCPUs (AMD EPYC).", "r²SCAN+rVV10 relaxation of a slab in our DFT code, 3 runs (20 to 80 atoms): 37 to 268 s each on 16 vCPUs (AMD EPYC).", "r²SCAN+rVV10 single point of a slab in our DFT code, 3 runs (20 to 80 atoms): 26 to 132 s each on 16 vCPUs (AMD EPYC)."]}